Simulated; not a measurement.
{"formula": "Mg2Ni7P4", "space_group": "Pmn2_1", "property": "Bader charges", "method": {"name": "r²SCAN, with Bader's analysis of the density", "program": "our DFT code", "known_error": "In our tests on over 100 crystals, our DFT code's and VASP's mean charges of an element differed by 0.01 e in the median, and by about 0.3 e at most, in perchlorates, where our DFT code's match a calculation with all the electrons."}, "notes": ["Sites are numbered by element in the order of the structure's list, and are given only where an element's atoms differ by 0.05 e or more.", "A Bader charge is not an oxidation state: in a salt it's usually smaller, and in an alloy it also counts how the atoms share the space.", "Our own script averages the atoms' charges, and gives any maximum of the density on a bond between two like atoms of a non-metal or metalloid to those atoms.", "Electrons between the atoms, as in an electride, count as an atom's unless the density has a maximum there."], "structure": {"cell": {"a": 3.536, "b": 8.981, "c": 10.135}, "sites": [["Mg", "2a", 0, 0.049, 0], ["Mg", "2a", 0, 0.4361, 0.2113], ["Ni", "2a", 0, 0.0792, 0.6825], ["Ni", "2a", 0, 0.193, 0.424], ["Ni", "2a", 0, 0.4023, 0.9179], ["Ni", "2a", 0, 0.4453, 0.5291], ["Ni", "2a", 0, 0.7517, 0.0939], ["Ni", "2a", 0, 0.7845, 0.337], ["Ni", "2a", 0, 0.8069, 0.7325], ["P", "2a", 0, 0.0239, 0.2779], ["P", "2a", 0, 0.3209, 0.7156], ["P", "2a", 0, 0.6501, 0.9003], ["P", "2a", 0, 0.6935, 0.5392]], "relaxed_in": "r²SCAN", "starting_structure": "a guess, made by putting other elements into another crystal's structure, and relaxing or resizing it with learned potentials"}, "values": {"mean_charges_e": {"Mg": 1.67, "Ni": -0.05, "P": -0.74}, "charges_of_unlike_sites_e": {"Ni1": -0.17, "Ni2": -0.1, "Ni3": 0.04, "Ni4": -0.03, "Ni5": -0.06, "Ni6": -0.02, "Ni7": -0.03, "P1": -0.7, "P2": -0.63, "P3": -0.72, "P4": -0.93}, "mean_basin_volumes_Å3": {"Mg": 5.7, "Ni": 11.9, "P": 16.5}}, "ground_state": {"method": "r²SCAN", "program": "our DFT code", "energy_above_hull_meV_per_atom": 0, "magnetic_order": "none"}, "run_times": {"this_property": ["Our DFT code, r²SCAN single point with Bader charges (26 atoms, 288 k-points): 92 s on 16 vCPUs (AMD EPYC)."]}}